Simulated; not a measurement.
{"subject": "Diffusion of S along the coincidence interface of Cu(111) with Ru(0001)", "series": ["Solutes and the host's own atoms diffusing along the coincidence interface of Cu(111) with Ru(0001), in which the moving element changes", "Diffusion of S along interfaces of Cu (fcc), in which the liner or cap changes"], "method": "Plane-wave PAW r²SCAN, at a cutoff of 450 eV, with no spin–orbit coupling, zero-point energy, tunnelling or entropy. The periodic cell has 417 sites and one defect, 15.8 Å from its images. Its size is fixed, as are the atoms at its second interface, 14.7 Å away through the Cu and 8.7 Å on the other side. The perfect crystal's cell has 108 sites, and meshes that are about as dense. A learned potential proposed the defect's forms and the hops between them, some of several atoms at once, from 4.5 Å into the Cu, where heights are negative, to 1.0 Å beyond the interface. The guest wasn't tried on the sites of the Ru or inside that, where it may lie lower. An optimiser of ours then relaxed on r²SCAN's forces the forms that might be lowest, and the forms and saddles of the lowest routes, aiming at 0.03 eV/Å, on 2 k-points and with a Gaussian smearing of 0.25 eV. Those runs had no spin. It passed by those of the host's hops that the potential, corrected by the case's DFT results, put about 0.3 eV or more under their route's top. For some lesser hop it found only a path that stays under the route's top, and no saddle. Hops in which atoms pass from site to site in a ring round the cell were left out. Each relaxed hop was traced from end to end, in steps that move no atom by more than about 1 Å, so a short one may have no points but its ends and its top. No frequencies were calculated. Each energy is a single point on 12 k-points, with a search for lower electronic states, extrapolated from a smearing of 0.15 eV. There the program solves a few k-points and interpolates to the rest, and the search's trials take a coarser mesh. The other methods are such single points on r²SCAN's deciding structures, on 12 k-points, scaled to their own volume of Cu: PBEsol (360 eV, lengths × 0.9964) and RPBE (360 eV, lengths × 1.0269). Lengths, charges and moments are r²SCAN's. A route is a chain of hops that carries S on without end, at least partly along the named direction, and its migration barrier is its highest point over that defect's lowest form. A guest and its vacancy or extra atom travel together, within about half the cell's width, so routes on which they part are left out. Each activation energy counts from the lowest state in its own cell, so where the interface binds the mover it can have a higher one than the crystal and still carry more. An activation energy adds the cost of forming that defect from the lowest state of S in the same cell, with the host's atoms taken from or given to the perfect crystal.", "known_errors": "In random cases without a gap, a second search, twice as hard and on another potential, changed the easiest direction's value by 0.03 eV on average (2% of the mean value), and by over 0.1 eV in 4 of 32, and the other direction's by 0.02 eV on average (1% of the mean value), and by over 0.1 eV in 3 of 32. In tests, mostly of metals' grain boundaries, a new search in a cell of about twice the area changed the easiest direction's value by 0.15 eV on average (8% of the mean value), and by over 0.1 eV in 7 of 12, and the other direction's by 0.13 eV on average (6% of the mean value), and by over 0.1 eV in 3 of 11. One ordered boundary or interface at 0 K isn't a real one, which is more disordered and has many routes.", "lab_check": "This sort missed its lab check, of activation energies along wires' interfaces. Differences between liners or caps were off by 0.39 eV, or 128% of their measured size. Real liners and caps are often amorphous, and ours are crystals.", "clean_interface": {"method": "r²SCAN", "surface_cells_of_wire_and_partner": [13, 12], "angle_between_their_shortest_lattice_vectors_deg": 16.1, "wire_strain_percent": 0, "partner_principal_strains_percent": [-2.7, -2.7], "wire_thickness_A": 14.7, "partner_thickness_A": 8.7, "wire_atoms_in_a_full_layer": 13, "wire_atoms_added_at_the_interface": 0, "wires_outer_layers": [{"atoms": 13, "spacing_from_the_partners_first_layer_A": 2.29}], "pairs_across_the_interface": {"Cu-Ru": {"shortest_A": 2.47, "within_3.34_A": {"pairs_per_nm2": 58.4, "mean_A": 2.85}}}, "work_of_separation_J_m2": 3.27, "work_of_parting_one_layer_within_the_wire_J_m2": 3.22, "found_by": "learned potentials' searches over translations and the number of the wire's atoms, with the lowest forms relaxed in r²SCAN. The orientation and termination were chosen, and the interface was kept sharp."}, "doubts": ["This cell has three times the area of our usual one for this interface, in which a defect can join its own image, so other movers' values in that one aren't strictly comparable."], "in_the_perfect_crystal": [{"defect": "S on a site", "searched": {"PET-MAD": {"starts": 5, "forms": 1}, "r²SCAN": {"forms": 1}}, "forms": [{"form": "A", "S": {"neighbours_A": {"Cu": [2.55, 2.55, 2.55, 2.56, 2.56, 2.56, 2.56, 2.56, 2.57, 2.57, 2.57, 2.57]}, "next_atom_beyond_those_A": 3.59, "Voronoi_volume_A3": 11.9, "from_the_nearest_Cu_site_A": 0.01, "Bader_charge_e": -0.75}, "over_the_lowest_form_eV": {"r²SCAN": 0.0}}], "lowest_form_over_the_lowest_state_of_S_here_eV": {"r²SCAN": 0.0, "PBEsol": 0.0, "RPBE": 0.0}}, {"defect": "S in place of Cu, with one Cu vacancy", "searched": {"PET-MAD": {"starts": 20, "forms": 5, "paths": 9}, "r²SCAN": {"forms": 1, "paths": 2}}, "forms": [{"form": "A", "S": {"neighbours_A": {"Cu": [2.4, 2.4, 2.41, 2.41, 2.55, 2.58, 2.7, 2.71, 2.72, 2.72, 2.81]}, "next_atom_beyond_those_A": 3.39, "Voronoi_volume_A3": 13.1, "from_the_nearest_Cu_site_A": 0.29, "Bader_charge_e": -0.74}, "emptiest_Cu_site_before_it_was_emptied": {"neighbours_A": {"Cu": [2.53, 2.53, 2.53, 2.53, 2.53, 2.53, 2.53, 2.53, 2.53, 2.53, 2.53, 2.53]}, "next_atom_beyond_those_A": 3.58, "Voronoi_volume_A3": 11.4}, "nearest_atom_to_that_site_now_A": 2.24, "S_to_that_A": 2.24, "over_the_lowest_form_eV": {"r²SCAN": 0.0}}], "lowest_form_over_the_lowest_state_of_S_here_eV": {"r²SCAN": 0.73, "PBEsol": 0.87, "RPBE": 0.64}, "main_hops": [{"hop": 1, "between_forms": ["A", "A"], "atoms_that_move_A": [["S", 1.96]], "S_at_the_top": {"neighbours_A": {"Cu": [2.25, 2.26, 2.29, 2.29]}, "next_atom_beyond_those_A": 2.73, "Voronoi_volume_A3": 14.4, "Bader_charge_e": -0.71}, "top_over_its_two_ends_eV": {"r²SCAN": [0.2, 0.2]}, "top_over_the_lowest_form_eV": {"r²SCAN": 0.2}}, {"hop": 2, "between_forms": ["A", "A"], "atoms_that_move_A": [["Cu", 2.5]], "Cu_at_the_top": {"neighbours_A": {"S": [2.25], "Cu": [2.34, 2.36, 2.36, 2.75, 2.75, 2.75, 2.76]}, "next_atom_beyond_those_A": 3.29, "Voronoi_volume_A3": 14.5, "Bader_charge_e": 0.2}, "top_over_its_two_ends_eV": {"r²SCAN": [0.74, 0.74]}, "top_over_the_lowest_form_eV": {"r²SCAN": 0.74}}], "lowest_route_in_any_direction": {"hops_in_a_repeat": 4, "repeat_A": 2.53, "highest_hop": 2, "migration_barrier_eV": {"r²SCAN": 0.74, "PBEsol": 0.74, "RPBE": 0.64}}}, {"defect": "S as an interstitial, or on a site beside an interstitial Cu atom", "not_calculated": "The learned potential put this defect's forms, and any routes that it found, over 1 eV above another's."}], "at_the_interface": [{"defect": "S on a site", "searched": {"PET-MAD": {"starts": 26, "forms": 10}, "r²SCAN": {"forms": 4}}, "forms": [{"form": "A", "S": {"height_A": -0.68, "neighbours_A": {"Cu": [2.26, 2.29, 2.51, 2.65, 2.72], "Ru": [2.29, 2.42, 2.45]}, "next_atom_beyond_those_A": 3.14, "Voronoi_volume_A3": 12.6, "from_the_nearest_Cu_site_A": 0.71, "Bader_charge_e": -0.67}, "over_the_lowest_form_eV": {"r²SCAN": 0.0}}, {"form": "B", "S": {"height_A": -1.1, "neighbours_A": {"Cu": [2.28, 2.29, 2.5, 2.51, 2.54, 2.65], "Ru": [2.33]}, "next_atom_beyond_those_A": 2.9, "Voronoi_volume_A3": 12.6, "from_the_nearest_Cu_site_A": 0.39, "Bader_charge_e": -0.68}, "over_the_lowest_form_eV": {"r²SCAN": 0.08}}], "lowest_form_over_the_lowest_state_of_S_here_eV": {"r²SCAN": 0.0, "PBEsol": 0.0, "RPBE": 0.0}}, {"defect": "S in place of Cu, with one Cu vacancy", "searched": {"PET-MAD": {"starts": 280, "forms": 241, "paths": 254}, "r²SCAN": {"forms": 23, "paths": 14, "further_tops_looked_at": 7}}, "forms": [{"form": "A", "S": {"height_A": -0.83, "neighbours_A": {"Cu": [2.29, 2.32, 2.44], "Ru": [2.3, 2.31]}, "next_atom_beyond_those_A": 2.96, "Voronoi_volume_A3": 14.6, "from_the_nearest_Cu_site_A": 1.14, "Bader_charge_e": -0.61}, "emptiest_Cu_site_before_it_was_emptied": {"height_A": -1.24, "neighbours_A": {"Cu": [2.44, 2.46, 2.49, 2.51, 2.51, 2.51, 2.53, 2.59, 2.6], "Ru": [2.47]}, "next_atom_beyond_those_A": 3.17, "Voronoi_volume_A3": 12.2}, "nearest_atom_to_that_site_now_A": 1.52, "S_to_that_A": 1.52, "over_the_lowest_form_eV": {"r²SCAN": 0.0}}, {"form": "B", "S": {"height_A": -0.71, "neighbours_A": {"Cu": [2.25, 2.47, 2.59], "Ru": [2.29, 2.3, 2.52]}, "next_atom_beyond_those_A": 3.11, "Voronoi_volume_A3": 14.6, "from_the_nearest_Cu_site_A": 1.1, "Bader_charge_e": -0.6}, "emptiest_Cu_site_before_it_was_emptied": {"height_A": -1.15, "neighbours_A": {"Cu": [2.44, 2.46, 2.47, 2.48, 2.52, 2.6, 2.6, 2.61, 2.63], "Ru": [2.51, 2.84, 3.04]}, "next_atom_beyond_those_A": 3.45, "Voronoi_volume_A3": 12.2}, "nearest_atom_to_that_site_now_A": 1.57, "S_to_that_A": 1.57, "over_the_lowest_form_eV": {"r²SCAN": 0.0}}, {"form": "C", "S": {"height_A": -0.78, "neighbours_A": {"Cu": [2.28, 2.32], "Ru": [2.31, 2.33]}, "next_atom_beyond_those_A": 2.65, "Voronoi_volume_A3": 14.1, "from_the_nearest_Cu_site_A": 0.52, "Bader_charge_e": -0.62}, "emptiest_Cu_site_before_it_was_emptied": {"height_A": -1.15, "neighbours_A": {"Cu": [2.44, 2.46, 2.47, 2.48, 2.52, 2.6, 2.6, 2.61, 2.63], "Ru": [2.51, 2.84, 3.04]}, "next_atom_beyond_those_A": 3.45, "Voronoi_volume_A3": 12.2}, "nearest_atom_to_that_site_now_A": 2.13, "S_to_that_A": 2.24, "over_the_lowest_form_eV": {"r²SCAN": 0.63}}, {"form": "D", "S": {"height_A": -0.99, "neighbours_A": {"Cu": [2.25, 2.35, 2.47, 2.67, 2.69, 2.72], "Ru": [2.32, 2.67]}, "next_atom_beyond_those_A": 2.88, "Voronoi_volume_A3": 13.2, "from_the_nearest_Cu_site_A": 0.33, "Bader_charge_e": -0.67}, "emptiest_Cu_site_before_it_was_emptied": {"height_A": -1.12, "neighbours_A": {"Cu": [2.41, 2.44, 2.5, 2.53, 2.55, 2.57, 2.59, 2.6, 2.63], "Ru": [2.56, 2.68]}, "next_atom_beyond_those_A": 3.18, "Voronoi_volume_A3": 12.2}, "nearest_atom_to_that_site_now_A": 2.29, "S_to_that_A": 2.42, "over_the_lowest_form_eV": {"r²SCAN": 0.93}}, {"form": "E", "S": {"height_A": -1.21, "neighbours_A": {"Ru": [2.37], "Cu": [2.39, 2.46, 2.52, 2.53, 2.53, 2.53, 2.58, 2.59]}, "next_atom_beyond_those_A": 3.17, "Voronoi_volume_A3": 12.8, "from_the_nearest_Cu_site_A": 0.33, "Bader_charge_e": -0.7}, "emptiest_Cu_site_before_it_was_emptied": {"height_A": -1.1, "neighbours_A": {"Cu": [2.41, 2.49, 2.53, 2.54, 2.57, 2.57, 2.57, 2.58, 2.61], "Ru": [2.56, 2.76, 2.87]}, "next_atom_beyond_those_A": 3.53, "Voronoi_volume_A3": 12.2}, "nearest_atom_to_that_site_now_A": 2.2, "S_to_that_A": 2.32, "over_the_lowest_form_eV": {"r²SCAN": 0.96}}], "lowest_form_over_the_lowest_state_of_S_here_eV": {"r²SCAN": 0.12, "PBEsol": 0.24, "RPBE": 0.21}, "main_hops": [{"hop": 1, "between_forms": ["E", "C"], "atoms_that_move_A": [["S", 1.97]], "S_at_the_top": {"height_A": -1.21, "neighbours_A": {"Cu": [2.22, 2.31, 2.32, 2.55, 2.74], "Ru": [2.36]}, "next_atom_beyond_those_A": 3.06, "Voronoi_volume_A3": 14.8, "Bader_charge_e": -0.67}, "top_over_its_two_ends_eV": {"r²SCAN": [0.19, 0.52]}, "top_over_the_lowest_form_eV": {"r²SCAN": 1.15}}, {"hop": 2, "between_forms": ["one that isn't listed", "one that isn't listed"], "atoms_that_move_A": [["Cu", 2.04]], "Cu_at_the_top": {"height_A": -1.11, "neighbours_A": {"Cu": [2.35, 2.42, 2.64, 2.75, 2.86], "S": [2.45], "Ru": [2.57, 2.71]}, "next_atom_beyond_those_A": 3.12, "Voronoi_volume_A3": 15.2, "Bader_charge_e": 0.19}, "top_over_the_lowest_form_eV": {"r²SCAN": 1.21}}, {"hop": 3, "between_forms": ["E", "D"], "atoms_that_move_A": [["Cu", 2.1]], "Cu_at_the_top": {"height_A": -1.11, "neighbours_A": {"Cu": [2.41, 2.53, 2.68, 2.69, 2.73], "S": [2.45], "Ru": [2.6, 2.66]}, "next_atom_beyond_those_A": 3.11, "Voronoi_volume_A3": 15.3, "Bader_charge_e": 0.17}, "top_over_its_two_ends_eV": {"r²SCAN": [0.28, 0.32]}, "top_over_the_lowest_form_eV": {"r²SCAN": 1.24}}], "lowest_route_along_[-101]": {"hops_in_a_repeat": 18, "repeat_A": {"[-101]": 6.32, "[1-21]": 6.57}, "highest_hop": 3, "migration_barrier_eV": {"r²SCAN": 1.24, "PBEsol": 1.2, "RPBE": 1.05}}, "lowest_route_along_[1-21]": {"hops_in_a_repeat": 18, "repeat_A": {"[-101]": 6.32, "[1-21]": 6.57}, "highest_hop": 3, "migration_barrier_eV": {"r²SCAN": 1.24, "PBEsol": 1.2, "RPBE": 1.05}}}, {"defect": "S as an interstitial, or on a site beside an interstitial Cu atom", "searched": {"PET-MAD": {"starts": 182, "forms": 54, "paths": 330}, "r²SCAN": {"forms": 6, "paths": 5, "further_tops_looked_at": 16}}, "forms": [{"form": "A", "S": {"height_A": -0.55, "neighbours_A": {"Cu": [2.15, 2.15, 2.15, 2.61], "Ru": [2.33, 2.33, 2.33]}, "next_atom_beyond_those_A": 3.04, "Voronoi_volume_A3": 11.0, "from_the_nearest_Cu_site_A": 1.6, "Bader_charge_e": -0.67}, "over_the_lowest_form_eV": {"r²SCAN": 0.0}}, {"form": "B", "S": {"height_A": -0.48, "neighbours_A": {"Cu": [2.11, 2.11, 2.11], "Ru": [2.29, 2.29, 2.29]}, "next_atom_beyond_those_A": 2.92, "Voronoi_volume_A3": 10.4, "from_the_nearest_Cu_site_A": 1.6, "Bader_charge_e": -0.66}, "over_the_lowest_form_eV": {"r²SCAN": 0.92}}, {"form": "C", "S": {"height_A": -0.4, "neighbours_A": {"Cu": [2.06, 2.2, 2.2, 2.65], "Ru": [2.17, 2.27, 2.33]}, "next_atom_beyond_those_A": 3.03, "Voronoi_volume_A3": 10.5, "from_the_nearest_Cu_site_A": 0.93, "Bader_charge_e": -0.66}, "Cu_atom_farthest_off_a_site": {"height_A": -1.66, "neighbours_A": {"S": [2.06], "Cu": [2.22, 2.29, 2.39, 2.4, 2.42, 2.62]}, "next_atom_beyond_those_A": 2.71, "Voronoi_volume_A3": 11.0, "from_the_nearest_Cu_site_A": 1.22}, "S_to_that_A": 2.06, "host_atoms_well_off_their_sites": 1, "over_the_lowest_form_eV": {"r²SCAN": 0.97}}], "lowest_form_over_the_lowest_state_of_S_here_eV": {"r²SCAN": 0.58, "PBEsol": 0.58, "RPBE": 0.4}, "main_hops": [{"hop": 1, "between_forms": ["C", "B"], "atoms_that_move_A": [["S", 1.86], ["Cu", 1.52]], "S_at_the_top": {"height_A": -0.42, "neighbours_A": {"Cu": [2.06, 2.14, 2.46, 2.57], "Ru": [2.22, 2.23, 2.33]}, "next_atom_beyond_those_A": 2.94, "Voronoi_volume_A3": 10.8, "Bader_charge_e": -0.65}, "top_over_its_two_ends_eV": {"r²SCAN": [0.21, 0.26]}, "top_over_the_lowest_form_eV": {"r²SCAN": 1.18}}], "lowest_route_along_[-101]": {"hops_in_a_repeat": 8, "repeat_A": {"[-101]": 2.53, "[1-21]": 8.76}, "highest_hop": 1, "migration_barrier_eV": {"r²SCAN": 1.18, "PBEsol": 1.22, "RPBE": 0.94}}, "lowest_route_along_[1-21]": {"hops_in_a_repeat": 8, "repeat_A": {"[-101]": 2.53, "[1-21]": 8.76}, "highest_hop": 1, "migration_barrier_eV": {"r²SCAN": 1.18, "PBEsol": 1.22, "RPBE": 0.94}}}], "result": {"in the perfect crystal": {"carried_in_r²SCAN_by": "S in place of Cu, with one Cu vacancy", "activation_energy_eV": {"r²SCAN": 1.47, "PBEsol": 1.61, "RPBE": 1.28}}, "along [-101]": {"carried_in_r²SCAN_by": "S in place of Cu, with one Cu vacancy", "activation_energy_eV": {"r²SCAN": 1.37, "PBEsol": 1.45, "RPBE": 1.26}}, "along [1-21]": {"carried_in_r²SCAN_by": "S in place of Cu, with one Cu vacancy", "activation_energy_eV": {"r²SCAN": 1.37, "PBEsol": 1.45, "RPBE": 1.26}}, "segregation_energy_eV_negative_if_bound": {"r²SCAN": -0.59, "PBEsol": -0.57, "RPBE": -0.66}, "easiest_top_over_the_lowest_state_in_the_perfect_crystal_eV": {"r²SCAN": 0.77, "PBEsol": 0.87, "RPBE": 0.61}, "easiest_direction_less_the_perfect_crystal_eV": {"r²SCAN": -0.11, "PBEsol": -0.17, "RPBE": -0.02}, "agreement": "In r²SCAN and PBEsol the activation energy is lower along the interface. In RPBE the difference is within 0.05 eV of zero. They span 0.15 eV, or 88% of the largest.", "with_the_segregation_energy_counted": {"about": "That difference plus the segregation energy is the change in the activation energy of the flux of S, while it's dilute and in equilibrium with the perfect crystal. A strongly bound one soon fills its sites, and then gains less.", "easiest_direction_less_the_perfect_crystal_eV": {"r²SCAN": -0.7, "PBEsol": -0.74, "RPBE": -0.67}, "agreement": "The methods agree on the sign. In r²SCAN, PBEsol and RPBE that flux has a lower activation energy along the interface. They span 0.07 eV, or 9% of the largest."}, "log10_rates": {"about": "The common logarithm of (kT/h) exp(−E/kT), per second, with that activation energy as E. The prefactor is assumed, and entropies and correlation are left out, so it may be off by a few powers of ten.", "at_100_C": {"easiest direction": {"r²SCAN": -5.6, "PBEsol": -6.7, "RPBE": -4.1, "spread": 2.6}, "perfect crystal": {"r²SCAN": -7.0, "PBEsol": -8.9, "RPBE": -4.4, "spread": 4.5}}, "at_400_C": {"easiest direction": {"r²SCAN": 2.9, "PBEsol": 2.3, "RPBE": 3.7, "spread": 1.4}, "perfect crystal": {"r²SCAN": 2.1, "PBEsol": 1.1, "RPBE": 3.6, "spread": 2.5}}}}, "structures": {"of": "S in place of Cu, with one Cu vacancy, at the interface, relaxed in r²SCAN", "cell_A": [[-3.7923, 15.3264, 0.0], [-11.3769, -10.9474, 0.0], [0.0, 0.0, 23.3596]], "interface_at_z_A": 11.68, "symbols": "Ru Ru Ru Ru Ru Ru Ru Ru Ru Ru Ru Ru Ru Ru Ru Ru Ru Ru Ru Ru Ru Ru Ru Ru Ru Ru Ru Ru Ru Ru Ru Ru Ru Ru Ru Ru Cu Cu Cu Cu Cu Cu Cu Cu Cu Cu Cu Cu Cu Cu Cu Cu Cu Cu Cu Cu Cu Cu Cu Cu Cu Cu Cu Cu Cu Cu Cu Cu Cu Cu Cu Cu Cu Cu Cu Ru Ru Ru Ru Ru Ru Ru Ru Ru Ru Ru Ru Ru Ru Ru Ru Ru Ru Ru Ru Ru Ru Ru Ru Ru Ru Ru Ru Ru Ru Ru Ru Ru Ru Ru Ru Ru Ru Ru Ru Ru Ru Ru Ru Ru Ru Ru Ru Ru Ru Ru Ru Ru Ru Ru Ru Ru Ru Ru Ru Ru Ru Ru Ru Ru Ru Ru Ru Ru Ru Ru Ru Ru Ru Ru Ru Ru Ru Ru Ru Ru Ru Ru Ru Ru Ru Ru Ru Ru Ru Ru Ru Ru Ru Ru Ru Ru Ru Ru Ru Ru Ru Ru Ru Ru Ru Ru Ru Cu Cu Cu Cu Cu Cu Cu Cu Cu Cu Cu Cu Cu Cu Cu Cu Cu Cu Cu Cu Cu Cu Cu Cu Cu Cu Cu Cu Cu Cu Cu Cu Cu Cu Cu Cu Cu Cu Cu Cu Cu Cu Cu Cu Cu Cu Cu Cu Cu Cu Cu Cu Cu Cu Cu Cu Cu Cu Cu Cu Cu Cu Cu Cu Cu Cu Cu Cu Cu Cu Cu Cu Cu Cu Cu Cu Cu Cu Cu Cu Cu Cu Cu Cu Cu Cu Cu Cu Cu Cu Cu Cu Cu Cu Cu Cu Cu Cu Cu Cu Cu Cu Cu Cu Cu Cu Cu Cu Cu Cu Cu Cu Cu Cu Cu Cu Cu Cu Cu Cu Cu Cu Cu Cu Cu Cu Cu Cu Cu Cu Cu Cu Cu Cu Cu Cu Cu Cu Cu Cu Cu Cu Cu Cu Cu Cu Cu Cu Cu Cu Cu Cu Cu Cu Cu Cu Cu Cu Cu Cu Cu Cu Cu Cu Cu Cu Cu Cu Cu Cu Cu Cu Cu Cu Cu Cu Cu Cu Cu Cu Cu Cu Cu Cu Cu Cu Cu Cu Cu Cu Cu Cu Cu Cu Cu Cu Cu Cu Cu Cu Cu Cu Cu Cu Cu Cu Cu Cu Cu Cu Cu Cu Cu Cu Cu Cu Cu Cu Cu Cu Cu Cu Cu Cu Cu Cu Cu Cu Cu Cu Cu Cu S", "lowest_form_A": [[-15.15, 4.38, 19.22], [-3.14, 3.22, 19.2], [-2.56, 0.69, 19.21], [-8.22, 4.76, 19.21], [-5.67, 4.04, 19.2], [-5.11, 1.44, 19.2], [-10.78, 5.44, 19.21], [-7.6, 2.21, 19.21], [-6.98, -0.37, 19.22], [-12.61, 3.62, 19.21], [-10.09, 2.89, 19.21], [-9.49, 0.32, 19.22], [-6.3, 6.56, 19.22], [5.71, 5.42, 19.2], [6.29, 2.88, 19.21], [0.62, 6.95, 19.21], [3.18, 6.23, 19.2], [3.74, 3.63, 19.2], [-1.93, 7.63, 19.21], [1.25, 4.4, 19.21], [1.86, 1.82, 19.22], [-3.76, 5.81, 19.21], [-1.25, 5.08, 19.21], [-0.64, 2.51, 19.22], [-12.62, 13.13, 19.22], [-0.62, 11.98, 19.2], [-0.04, 9.44, 19.21], [-5.7, 13.52, 19.21], [-3.14, 12.8, 19.2], [-2.58, 10.2, 19.2], [-8.25, 14.2, 19.21], [-5.07, 10.97, 19.21], [-4.46, 8.39, 19.22], [-10.09, 12.38, 19.21], [-7.57, 11.64, 19.21], [-6.96, 9.08, 19.22], [-2.05, 1.56, 21.5], [-12.31, 1.55, 21.6], [-13.63, 3.63, 21.5], [-8.44, -0.75, 21.44], [-9.72, 1.51, 21.48], [-11.02, 3.68, 21.46], [-5.84, -0.76, 21.48], [-7.1, 1.33, 21.5], [-8.45, 3.56, 21.46], [-3.31, -0.72, 21.46], [-4.51, 1.46, 21.6], [-5.96, 3.51, 21.6], [-7.22, 5.77, 21.48], [6.8, 3.75, 21.5], [-3.46, 3.74, 21.6], [-4.78, 5.82, 21.5], [0.41, 1.44, 21.44], [-0.87, 3.7, 21.48], [-2.17, 5.87, 21.46], [3.01, 1.43, 21.48], [1.75, 3.52, 21.5], [0.4, 5.75, 21.46], [5.54, 1.46, 21.46], [4.34, 3.64, 21.6], [2.89, 5.7, 21.6], [1.63, 7.96, 21.48], [0.48, 10.32, 21.5], [-9.78, 10.31, 21.6], [-11.1, 12.38, 21.5], [-5.91, 8.01, 21.44], [-7.19, 10.26, 21.48], [-8.49, 12.44, 21.46], [-3.31, 8.0, 21.48], [-4.57, 10.09, 21.5], [-5.92, 12.32, 21.46], [-0.78, 8.03, 21.46], [-1.98, 10.21, 21.6], [-3.43, 12.26, 21.6], [-4.69, 14.53, 21.48], [-1.04, 1.06, 12.81], [-4.24, 4.38, 12.84], [-3.56, 1.82, 12.83], [-9.22, 5.83, 12.85], [-6.71, 5.07, 12.83], [-6.11, 2.51, 12.83], [-5.45, 0.0, 12.83], [-8.61, 3.25, 12.74], [-8.02, 0.69, 12.82], [-7.38, -1.81, 12.82], [-11.2, 4.01, 12.7], [-10.58, 1.41, 12.83], [-6.32, 6.55, 14.95], [-3.17, 3.26, 14.96], [-2.53, 0.71, 14.94], [-8.21, 4.71, 14.92], [-5.68, 3.99, 14.96], [-5.06, 1.45, 14.97], [-10.75, 5.44, 14.89], [-7.58, 2.16, 14.95], [-6.95, -0.38, 14.94], [-12.65, 3.63, 14.94], [-10.11, 2.9, 14.89], [-9.49, 0.35, 14.94], [-1.06, 1.07, 17.1], [-4.21, 4.36, 17.12], [-3.59, 1.8, 17.12], [-9.28, 5.81, 17.08], [-6.75, 5.09, 17.1], [-6.12, 2.54, 17.12], [-5.48, -0.02, 17.1], [-8.65, 3.27, 17.07], [-8.02, 0.72, 17.11], [-13.69, 4.72, 17.1], [-11.16, 3.99, 17.06], [-10.54, 1.44, 17.1], [7.81, 3.25, 12.82], [4.6, 6.57, 12.83], [5.29, 4.01, 12.82], [-0.37, 8.01, 12.84], [2.12, 7.25, 12.83], [2.74, 4.69, 12.83], [3.39, 2.2, 12.81], [0.19, 5.41, 12.84], [0.82, 2.88, 12.81], [1.47, 0.37, 12.81], [-2.33, 6.22, 12.84], [-1.72, 3.64, 12.83], [2.53, 8.73, 14.94], [5.68, 5.45, 14.96], [6.31, 2.9, 14.93], [0.64, 6.91, 14.92], [3.16, 6.18, 14.96], [3.79, 3.63, 14.96], [-1.9, 7.66, 14.92], [1.26, 4.36, 14.94], [1.9, 1.81, 14.94], [-3.8, 5.82, 14.94], [-1.27, 5.09, 14.92], [-0.64, 2.53, 14.94], [7.78, 3.26, 17.1], [4.64, 6.55, 17.11], [5.26, 3.99, 17.11], [-0.43, 8.0, 17.08], [2.1, 7.28, 17.1], [2.73, 4.73, 17.11], [3.37, 2.16, 17.09], [0.2, 5.46, 17.08], [0.84, 2.9, 17.1], [-4.84, 6.92, 17.1], [-2.31, 6.19, 17.08], [-1.69, 3.63, 17.1], [1.49, 9.82, 12.82], [-1.72, 13.13, 12.83], [-1.04, 10.58, 12.84], [-6.7, 14.58, 12.84], [-4.21, 13.81, 12.83], [-3.58, 11.26, 12.83], [-2.92, 8.76, 12.82], [-6.13, 11.98, 12.84], [-5.5, 9.45, 12.81], [-4.84, 6.94, 12.82], [-8.66, 12.79, 12.84], [-8.05, 10.2, 12.83], [-3.79, 15.3, 14.94], [-0.64, 12.03, 14.95], [-0.0, 9.47, 14.94], [-5.68, 13.47, 14.92], [-3.16, 12.74, 14.96], [-2.53, 10.21, 14.96], [-8.22, 14.22, 14.92], [-5.06, 10.92, 14.94], [-4.43, 8.38, 14.94], [-10.12, 12.39, 14.94], [-7.6, 11.66, 14.92], [-6.96, 9.1, 14.94], [1.47, 9.83, 17.1], [-1.68, 13.12, 17.12], [-1.06, 10.56, 17.11], [-6.75, 14.57, 17.08], [-4.22, 13.85, 17.1], [-3.59, 11.3, 17.12], [-2.96, 8.74, 17.1], [-6.12, 12.03, 17.08], [-5.49, 9.48, 17.1], [-11.16, 13.48, 17.1], [-8.64, 12.75, 17.08], [-8.01, 10.2, 17.1], [-0.84, 0.7, 0.18], [-10.98, 0.73, 0.23], [-12.25, 2.95, 0.24], [-7.18, -1.45, 0.18], [-8.47, 0.71, 0.18], [-9.74, 2.91, 0.2], [-10.95, 5.11, 0.2], [-5.9, 0.71, 0.23], [-7.22, 2.87, 0.24], [-8.44, 5.07, 0.2], [-3.34, 0.7, 0.24], [-4.65, 2.9, 0.28], [-5.93, 5.08, 0.23], [-14.76, 4.37, 2.27], [-9.72, -0.02, 2.27], [-10.99, 2.18, 2.29], [-12.24, 4.39, 2.28], [-7.2, -0.0, 2.27], [-8.48, 2.17, 2.28], [-9.72, 4.36, 2.28], [-4.65, -0.01, 2.28], [-5.94, 2.18, 2.3], [-7.19, 4.36, 2.29], [-2.11, -0.03, 2.27], [-3.39, 2.17, 2.3], [-4.66, 4.37, 2.3], [-10.99, 3.64, 4.35], [-5.94, -0.73, 4.34], [-7.21, 1.45, 4.35], [-8.47, 3.64, 4.35], [-3.41, -0.74, 4.33], [-4.68, 1.45, 4.35], [-5.94, 3.64, 4.36], [-7.2, 5.82, 4.36], [-2.14, 1.44, 4.34], [-12.26, 1.45, 4.36], [-13.51, 3.65, 4.35], [-8.47, -0.74, 4.34], [-9.74, 1.45, 4.35], [-9.74, 2.91, 6.43], [-11.0, 5.1, 6.42], [-5.96, 0.73, 6.41], [-7.21, 2.92, 6.42], [-8.48, 5.09, 6.43], [-3.42, 0.71, 6.4], [-4.68, 2.91, 6.42], [-5.94, 5.1, 6.43], [-0.88, 0.71, 6.42], [-11.01, 0.71, 6.42], [-12.26, 2.91, 6.42], [-7.21, -1.46, 6.42], [-8.48, 0.71, 6.41], [-8.45, 2.17, 8.44], [-9.75, 4.37, 8.5], [-4.74, -0.0, 8.45], [-5.96, 2.2, 8.5], [-7.21, 4.38, 8.5], [-2.18, -0.01, 8.46], [-3.44, 2.15, 8.49], [-4.68, 4.35, 8.5], [-14.78, 4.38, 8.51], [-9.75, -0.02, 8.5], [-11.01, 2.16, 8.48], [-12.29, 4.37, 8.47], [-7.23, 0.0, 8.51], [-12.22, 1.41, 10.58], [-9.62, 1.45, 10.5], [-13.5, 3.59, 10.56], [-6.02, -0.86, 10.54], [-3.57, -0.74, 10.45], [-7.17, 1.49, 10.56], [-4.76, 1.44, 10.59], [-7.33, 5.9, 10.55], [-2.22, 1.46, 10.56], [-6.0, 3.7, 10.58], [-8.48, -0.73, 10.6], [8.01, 2.89, 0.18], [-2.13, 2.92, 0.22], [-3.41, 5.14, 0.24], [1.67, 0.74, 0.18], [0.39, 2.9, 0.18], [-0.89, 5.1, 0.19], [-2.1, 7.3, 0.2], [2.95, 2.9, 0.23], [1.63, 5.06, 0.24], [0.41, 7.26, 0.2], [5.51, 2.89, 0.24], [4.2, 5.1, 0.28], [2.92, 7.27, 0.22], [-5.92, 6.56, 2.27], [-0.87, 2.17, 2.26], [-2.14, 4.37, 2.28], [-3.4, 6.58, 2.27], [1.66, 2.18, 2.27], [0.37, 4.36, 2.27], [-0.87, 6.56, 2.26], [4.2, 2.18, 2.29], [2.91, 4.37, 2.3], [1.66, 6.55, 2.28], [6.73, 2.16, 2.28], [5.46, 4.36, 2.3], [4.18, 6.57, 2.3], [-2.15, 5.83, 4.33], [2.92, 1.46, 4.35], [1.63, 3.64, 4.34], [0.38, 5.83, 4.33], [5.44, 1.44, 4.35], [4.17, 3.64, 4.35], [2.91, 5.83, 4.35], [1.66, 8.02, 4.34], [6.71, 3.63, 4.34], [-3.41, 3.64, 4.35], [-4.67, 5.84, 4.35], [0.38, 1.45, 4.34], [-0.89, 3.63, 4.33], [-0.9, 5.1, 6.38], [-2.17, 7.3, 6.38], [2.88, 2.93, 6.4], [1.63, 5.11, 6.4], [0.37, 7.29, 6.39], [5.42, 2.91, 6.4], [4.16, 5.1, 6.42], [2.92, 7.3, 6.41], [7.96, 2.9, 6.41], [-2.16, 2.89, 6.4], [-3.42, 5.09, 6.41], [1.64, 0.74, 6.41], [0.36, 2.91, 6.41], [0.36, 4.4, 8.44], [-0.92, 6.57, 8.4], [4.09, 2.21, 8.44], [2.88, 4.41, 8.48], [1.65, 6.6, 8.45], [6.67, 2.19, 8.46], [5.4, 4.36, 8.48], [4.18, 6.55, 8.49], [-5.96, 6.55, 8.51], [-0.9, 2.16, 8.49], [-2.16, 4.32, 8.44], [-3.45, 6.54, 8.46], [1.6, 2.21, 8.49], [1.54, 8.14, 10.55], [-3.38, 3.58, 10.58], [-0.77, 3.66, 10.52], [-4.72, 5.74, 10.57], [2.78, 1.39, 10.52], [-2.13, 5.72, 10.43], [5.27, 1.6, 10.45], [1.65, 3.74, 10.56], [4.07, 3.69, 10.58], [0.37, 5.97, 10.44], [6.66, 3.68, 10.56], [2.88, 5.93, 10.58], [0.36, 1.46, 10.59], [1.68, 9.46, 0.18], [-8.45, 9.49, 0.22], [-9.73, 11.71, 0.23], [-4.65, 7.3, 0.18], [-5.94, 9.46, 0.18], [-7.21, 11.67, 0.19], [-8.42, 13.87, 0.19], [-3.37, 9.47, 0.22], [-4.69, 11.62, 0.23], [-5.91, 13.82, 0.19], [-0.81, 9.46, 0.24], [-2.12, 11.66, 0.28], [-3.4, 13.84, 0.22], [-12.24, 13.13, 2.26], [-7.2, 8.74, 2.26], [-8.47, 10.94, 2.28], [-9.72, 13.15, 2.27], [-4.67, 8.75, 2.26], [-5.95, 10.93, 2.27], [-7.19, 13.12, 2.26], [-2.13, 8.75, 2.28], [-3.41, 10.93, 2.3], [-4.66, 13.11, 2.28], [0.41, 8.73, 2.28], [-0.86, 10.93, 2.31], [-2.13, 13.13, 2.3], [-8.47, 12.4, 4.33], [-3.42, 8.03, 4.34], [-4.69, 10.21, 4.34], [-5.94, 12.4, 4.33], [-0.88, 8.02, 4.34], [-2.15, 10.21, 4.35], [-3.41, 12.4, 4.35], [-4.66, 14.58, 4.34], [0.38, 10.2, 4.35], [-9.73, 10.21, 4.35], [-10.99, 12.41, 4.34], [-5.94, 8.02, 4.34], [-7.21, 10.2, 4.33], [-7.21, 11.66, 6.38], [-8.48, 13.86, 6.38], [-3.44, 9.49, 6.41], [-4.68, 11.68, 6.4], [-5.94, 13.86, 6.38], [-0.9, 9.48, 6.41], [-2.16, 11.67, 6.42], [-3.4, 13.87, 6.41], [1.64, 9.47, 6.42], [-8.48, 9.46, 6.4], [-9.73, 11.66, 6.4], [-4.7, 7.3, 6.42], [-5.96, 9.48, 6.41], [-5.94, 10.96, 8.45], [-7.22, 13.13, 8.4], [-2.22, 8.76, 8.45], [-3.43, 10.97, 8.48], [-4.65, 13.17, 8.44], [0.33, 8.76, 8.47], [-0.92, 10.93, 8.5], [-2.13, 13.13, 8.5], [-12.26, 13.14, 8.51], [-7.22, 8.74, 8.49], [-8.46, 10.9, 8.44], [-9.75, 13.11, 8.46], [-4.72, 8.76, 8.5], [-4.77, 14.7, 10.54], [-9.68, 10.18, 10.57], [-7.07, 10.22, 10.52], [-11.0, 12.34, 10.56], [-3.52, 7.89, 10.54], [-8.41, 12.29, 10.43], [-1.06, 8.01, 10.46], [-4.64, 10.28, 10.56], [-2.23, 10.19, 10.59], [-5.9, 12.53, 10.44], [0.31, 10.23, 10.57], [-3.4, 12.48, 10.58], [-5.96, 8.01, 10.6], [-9.84, 3.73, 10.85]], "top_of_the_easiest_route_A": [[-15.15, 4.38, 19.22], [-3.14, 3.22, 19.2], [-2.56, 0.69, 19.21], [-8.22, 4.76, 19.21], [-5.67, 4.04, 19.2], [-5.11, 1.44, 19.2], [-10.78, 5.44, 19.21], [-7.6, 2.21, 19.21], [-6.98, -0.37, 19.22], [-12.61, 3.62, 19.21], [-10.09, 2.89, 19.21], [-9.49, 0.32, 19.22], [-6.3, 6.56, 19.22], [5.71, 5.42, 19.2], [6.29, 2.88, 19.21], [0.62, 6.95, 19.21], [3.18, 6.23, 19.2], [3.74, 3.63, 19.2], [-1.93, 7.63, 19.21], [1.25, 4.4, 19.21], [1.86, 1.82, 19.22], [-3.76, 5.81, 19.21], [-1.25, 5.08, 19.21], [-0.64, 2.51, 19.22], [-12.62, 13.13, 19.22], [-0.62, 11.98, 19.2], [-0.04, 9.44, 19.21], [-5.7, 13.52, 19.21], [-3.14, 12.8, 19.2], [-2.58, 10.2, 19.2], [-8.25, 14.2, 19.21], [-5.07, 10.97, 19.21], [-4.46, 8.39, 19.22], [-10.09, 12.38, 19.21], [-7.57, 11.64, 19.21], [-6.96, 9.08, 19.22], [-2.05, 1.56, 21.5], [-12.31, 1.55, 21.6], [-13.63, 3.63, 21.5], [-8.44, -0.75, 21.44], [-9.72, 1.51, 21.48], [-11.02, 3.68, 21.46], [-5.84, -0.76, 21.48], [-7.1, 1.33, 21.5], [-8.45, 3.56, 21.46], [-3.31, -0.72, 21.46], [-4.51, 1.46, 21.6], [-5.96, 3.51, 21.6], [-7.22, 5.77, 21.48], [6.8, 3.75, 21.5], [-3.46, 3.74, 21.6], [-4.78, 5.82, 21.5], [0.41, 1.44, 21.44], [-0.87, 3.7, 21.48], [-2.17, 5.87, 21.46], [3.01, 1.43, 21.48], [1.75, 3.52, 21.5], [0.4, 5.75, 21.46], [5.54, 1.46, 21.46], [4.34, 3.64, 21.6], [2.89, 5.7, 21.6], [1.63, 7.96, 21.48], [0.48, 10.32, 21.5], [-9.78, 10.31, 21.6], [-11.1, 12.38, 21.5], [-5.91, 8.01, 21.44], [-7.19, 10.26, 21.48], [-8.49, 12.44, 21.46], [-3.31, 8.0, 21.48], [-4.57, 10.09, 21.5], [-5.92, 12.32, 21.46], [-0.78, 8.03, 21.46], [-1.98, 10.21, 21.6], [-3.43, 12.26, 21.6], [-4.69, 14.53, 21.48], [-1.04, 1.08, 12.81], [-4.23, 4.39, 12.84], [-3.57, 1.84, 12.82], [-9.27, 5.83, 12.89], [-6.75, 5.08, 12.87], [-6.11, 2.56, 12.74], [-5.48, 0.03, 12.82], [-8.7, 3.24, 12.82], [-8.04, 0.71, 12.81], [-7.38, -1.81, 12.82], [-11.22, 4.05, 12.83], [-10.58, 1.47, 12.82], [-6.32, 6.55, 14.96], [-3.18, 3.27, 14.96], [-2.54, 0.72, 14.94], [-8.23, 4.72, 14.95], [-5.68, 3.99, 14.97], [-5.07, 1.47, 14.93], [-10.77, 5.47, 14.94], [-7.59, 2.19, 14.9], [-6.96, -0.37, 14.94], [-12.66, 3.63, 14.94], [-10.14, 2.91, 14.93], [-9.5, 0.36, 14.94], [-1.06, 1.07, 17.1], [-4.21, 4.37, 17.12], [-3.6, 1.8, 17.11], [-9.28, 5.82, 17.09], [-6.75, 5.09, 17.1], [-6.13, 2.54, 17.11], [-5.49, -0.01, 17.09], [-8.65, 3.27, 17.08], [-8.02, 0.73, 17.09], [-13.7, 4.73, 17.1], [-11.17, 4.0, 17.08], [-10.54, 1.44, 17.1], [7.8, 3.28, 12.84], [4.6, 6.57, 12.84], [5.27, 4.03, 12.83], [-0.38, 8.03, 12.84], [2.11, 7.25, 12.83], [2.72, 4.7, 12.83], [3.37, 2.2, 12.83], [0.18, 5.44, 12.84], [0.81, 2.89, 12.82], [1.46, 0.37, 12.81], [-2.34, 6.24, 12.84], [-1.74, 3.66, 12.82], [2.52, 8.74, 14.94], [5.67, 5.46, 14.96], [6.3, 2.92, 14.96], [0.63, 6.92, 14.92], [3.16, 6.18, 14.96], [3.78, 3.64, 14.96], [-1.9, 7.66, 14.93], [1.25, 4.36, 14.93], [1.88, 1.82, 14.94], [-3.8, 5.83, 14.94], [-1.28, 5.09, 14.93], [-0.65, 2.54, 14.94], [7.79, 3.27, 17.1], [4.64, 6.56, 17.12], [5.25, 3.99, 17.12], [-0.43, 8.01, 17.08], [2.1, 7.29, 17.1], [2.72, 4.74, 17.12], [3.36, 2.17, 17.1], [0.2, 5.47, 17.08], [0.83, 2.91, 17.1], [-4.84, 6.92, 17.1], [-2.32, 6.19, 17.08], [-1.69, 3.63, 17.1], [1.5, 9.84, 12.82], [-1.72, 13.13, 12.83], [-1.04, 10.58, 12.83], [-6.72, 14.6, 12.84], [-4.22, 13.81, 12.82], [-3.6, 11.26, 12.82], [-2.95, 8.76, 12.8], [-6.15, 12.0, 12.83], [-5.52, 9.46, 12.81], [-4.83, 6.92, 12.79], [-8.68, 12.81, 12.83], [-8.05, 10.22, 12.82], [-3.8, 15.31, 14.94], [-0.65, 12.02, 14.96], [-0.01, 9.48, 14.94], [-5.7, 13.48, 14.91], [-3.17, 12.75, 14.95], [-2.54, 10.21, 14.95], [-8.23, 14.23, 14.92], [-5.07, 10.93, 14.93], [-4.44, 8.38, 14.92], [-10.13, 12.4, 14.94], [-7.61, 11.66, 14.92], [-6.97, 9.12, 14.95], [1.46, 9.83, 17.1], [-1.69, 13.12, 17.12], [-1.07, 10.56, 17.11], [-6.75, 14.58, 17.08], [-4.23, 13.85, 17.1], [-3.6, 11.3, 17.11], [-2.96, 8.74, 17.09], [-6.12, 12.04, 17.07], [-5.49, 9.48, 17.1], [-11.17, 13.49, 17.1], [-8.64, 12.76, 17.08], [-8.01, 10.21, 17.1], [-0.82, 0.68, 0.18], [-10.96, 0.71, 0.23], [-12.23, 2.93, 0.24], [-7.16, -1.48, 0.18], [-8.44, 0.68, 0.18], [-9.71, 2.89, 0.2], [-10.93, 5.09, 0.19], [-5.88, 0.69, 0.22], [-7.19, 2.84, 0.24], [-8.42, 5.04, 0.19], [-3.32, 0.68, 0.23], [-4.63, 2.88, 0.28], [-5.91, 5.05, 0.22], [-14.72, 4.32, 2.26], [-9.68, -0.07, 2.27], [-10.95, 2.14, 2.28], [-12.2, 4.35, 2.28], [-7.16, -0.05, 2.26], [-8.44, 2.12, 2.27], [-9.68, 4.32, 2.26], [-4.62, -0.06, 2.28], [-5.9, 2.13, 2.3], [-7.15, 4.31, 2.28], [-2.08, -0.07, 2.27], [-3.35, 2.12, 2.3], [-4.62, 4.33, 2.3], [-10.93, 3.58, 4.34], [-5.88, -0.8, 4.34], [-7.16, 1.38, 4.34], [-8.41, 3.57, 4.33], [-3.35, -0.81, 4.32], [-4.62, 1.38, 4.35], [-5.88, 3.57, 4.35], [-7.13, 5.76, 4.33], [-2.08, 1.37, 4.34], [-12.2, 1.38, 4.35], [-13.45, 3.58, 4.35], [-8.41, -0.81, 4.34], [-9.68, 1.37, 4.34], [-9.66, 2.81, 6.39], [-10.92, 5.01, 6.4], [-5.89, 0.65, 6.42], [-7.14, 2.82, 6.39], [-8.39, 5.01, 6.38], [-3.35, 0.62, 6.39], [-4.61, 2.81, 6.41], [-5.83, 5.03, 6.38], [-0.8, 0.62, 6.41], [-10.94, 0.61, 6.41], [-12.17, 2.82, 6.41], [-7.14, -1.55, 6.42], [-8.42, 0.62, 6.42], [-8.36, 2.07, 8.46], [-9.6, 4.23, 8.43], [-4.65, -0.1, 8.45], [-5.86, 2.13, 8.52], [-7.05, 4.29, 8.37], [-2.09, -0.11, 8.44], [-3.36, 2.06, 8.48], [-4.54, 4.25, 8.45], [-14.67, 4.28, 8.49], [-9.68, -0.14, 8.51], [-10.9, 2.02, 8.46], [-12.13, 4.24, 8.49], [-7.15, -0.12, 8.5], [-12.12, 1.3, 10.59], [-9.48, 1.32, 10.55], [-13.41, 3.49, 10.57], [-5.9, -0.99, 10.55], [-10.74, 3.38, 10.5], [-3.43, -0.9, 10.43], [-7.02, 1.29, 10.56], [-4.64, 1.29, 10.57], [-8.03, 3.53, 10.43], [-2.16, 1.36, 10.55], [-8.41, -0.87, 10.59], [8.03, 2.87, 0.18], [-2.11, 2.9, 0.22], [-3.38, 5.12, 0.24], [1.7, 0.71, 0.18], [0.4, 2.87, 0.18], [-0.86, 5.08, 0.19], [-2.08, 7.28, 0.19], [2.97, 2.88, 0.22], [1.66, 5.03, 0.24], [0.43, 7.23, 0.19], [5.53, 2.87, 0.23], [4.22, 5.07, 0.28], [2.94, 7.24, 0.22], [-5.87, 6.51, 2.26], [-0.83, 2.12, 2.26], [-2.1, 4.32, 2.28], [-3.35, 6.54, 2.27], [1.69, 2.14, 2.27], [0.41, 4.31, 2.27], [-0.83, 6.51, 2.26], [4.24, 2.14, 2.28], [2.96, 4.32, 2.3], [1.7, 6.5, 2.28], [6.77, 2.12, 2.27], [5.5, 4.31, 2.3], [4.23, 6.52, 2.3], [-2.08, 5.76, 4.33], [2.97, 1.39, 4.35], [1.7, 3.57, 4.34], [0.44, 5.76, 4.33], [5.5, 1.38, 4.33], [4.24, 3.57, 4.35], [2.97, 5.76, 4.35], [1.71, 7.95, 4.34], [6.77, 3.56, 4.34], [-3.35, 3.56, 4.35], [-4.6, 5.77, 4.34], [0.45, 1.38, 4.34], [-0.83, 3.56, 4.33], [-0.81, 4.99, 6.38], [-2.09, 7.21, 6.39], [2.97, 2.83, 6.41], [1.71, 5.02, 6.4], [0.44, 7.2, 6.38], [5.5, 2.82, 6.4], [4.24, 5.02, 6.41], [2.99, 7.21, 6.4], [8.05, 2.81, 6.41], [-2.08, 2.79, 6.4], [-3.32, 5.0, 6.39], [1.74, 0.64, 6.42], [0.45, 2.81, 6.41], [0.47, 4.26, 8.45], [-0.83, 6.43, 8.41], [4.22, 2.09, 8.45], [2.97, 4.3, 8.48], [1.73, 6.49, 8.43], [6.78, 2.08, 8.44], [5.49, 4.27, 8.46], [4.25, 6.46, 8.48], [-5.8, 6.44, 8.5], [-0.8, 2.04, 8.49], [-2.05, 4.2, 8.45], [-3.33, 6.41, 8.47], [1.72, 2.08, 8.51], [1.59, 8.01, 10.52], [-3.38, 3.49, 10.58], [-0.7, 3.5, 10.54], [-5.58, 4.73, 10.57], [2.94, 1.22, 10.55], [-2.04, 5.54, 10.49], [5.35, 1.26, 10.44], [1.77, 3.57, 10.56], [4.18, 3.52, 10.57], [0.5, 5.79, 10.42], [6.7, 3.72, 10.51], [2.97, 5.82, 10.56], [0.46, 1.35, 10.59], [1.71, 9.44, 0.18], [-8.43, 9.47, 0.22], [-9.7, 11.69, 0.24], [-4.63, 7.28, 0.18], [-5.92, 9.44, 0.18], [-7.18, 11.65, 0.19], [-8.4, 13.85, 0.19], [-3.35, 9.44, 0.22], [-4.66, 11.6, 0.23], [-5.89, 13.8, 0.19], [-0.79, 9.44, 0.23], [-2.1, 11.64, 0.28], [-3.38, 13.81, 0.22], [-12.2, 13.08, 2.27], [-7.15, 8.69, 2.26], [-8.42, 10.89, 2.28], [-9.68, 13.1, 2.28], [-4.63, 8.71, 2.26], [-5.91, 10.88, 2.27], [-7.15, 13.08, 2.26], [-2.08, 8.71, 2.28], [-3.36, 10.89, 2.29], [-4.62, 13.07, 2.27], [0.45, 8.69, 2.27], [-0.82, 10.89, 2.3], [-2.09, 13.09, 2.3], [-8.41, 12.33, 4.33], [-3.35, 7.97, 4.34], [-4.62, 10.14, 4.34], [-5.88, 12.33, 4.32], [-0.82, 7.95, 4.33], [-2.09, 10.14, 4.35], [-3.35, 12.33, 4.35], [-4.6, 14.52, 4.33], [0.44, 10.13, 4.34], [-9.67, 10.14, 4.34], [-10.93, 12.34, 4.35], [-5.88, 7.95, 4.34], [-7.15, 10.13, 4.33], [-7.14, 11.57, 6.38], [-8.41, 13.78, 6.39], [-3.36, 9.41, 6.41], [-4.61, 11.6, 6.39], [-5.86, 13.77, 6.37], [-0.84, 9.39, 6.4], [-2.08, 11.59, 6.42], [-3.32, 13.78, 6.4], [1.7, 9.38, 6.42], [-8.4, 9.38, 6.39], [-9.66, 11.58, 6.4], [-4.59, 7.21, 6.41], [-5.87, 9.39, 6.4], [-5.84, 10.85, 8.44], [-7.13, 13.01, 8.4], [-2.15, 8.64, 8.46], [-3.35, 10.86, 8.48], [-4.56, 13.07, 8.43], [0.39, 8.64, 8.46], [-0.84, 10.82, 8.48], [-2.04, 13.03, 8.48], [-12.19, 13.03, 8.49], [-7.11, 8.64, 8.46], [-8.38, 10.79, 8.45], [-9.65, 13.0, 8.47], [-4.62, 8.64, 8.51], [-4.67, 14.61, 10.5], [-9.66, 10.12, 10.58], [-6.97, 10.13, 10.53], [-10.94, 12.26, 10.56], [-3.48, 7.64, 10.57], [-8.3, 12.18, 10.47], [-1.01, 7.81, 10.46], [-4.52, 10.1, 10.56], [-2.13, 10.06, 10.57], [-5.76, 12.38, 10.42], [0.35, 10.09, 10.56], [-3.3, 12.38, 10.56], [-5.9, 7.9, 10.58], [-7.61, 6.04, 10.98]]}, "run_times": ["search for forms and paths on the learned potential PET-MAD, 7 runs (107 to 417 atoms): 2 to 5,277 s each on 8 vCPUs (AMD EPYC).", "search for forms and paths on the learned potential PET-MAD, 2 runs (416 to 418 atoms): 5,724 to 7,837 s each on 60 vCPUs (Intel Xeon).", "r²SCAN relaxations of forms, paths and saddles in the DFT code, 67 runs (416 to 418 atoms): 304 to 12,589 s each on 32 vCPUs (AMD EPYC, Intel Xeon, Intel Xeon 6975P-C, Intel Xeon Platinum 8488C).", "search for forms and paths on the learned potential PET-MAD, 14 runs (416 to 418 atoms): 3 to 3,307 s each on 32 vCPUs (AMD EPYC, Intel Xeon).", "r²SCAN single point, with a search for lower electronic states, in the DFT code, 16 runs (107 to 418 atoms): 41 to 313 s each on one H100.", "PBEsol stresses of the perfect crystal, for its lattice, in the DFT code (1 atoms): 4 s on 16 vCPUs (AMD EPYC).", "PBEsol single point, with a search for lower electronic states, in the DFT code, 8 runs (416 to 418 atoms): 58 to 85 s each on one H100.", "RPBE stresses of the perfect crystal, for its lattice, in the DFT code (1 atoms): 5 s on 16 vCPUs (AMD EPYC).", "RPBE single point, with a search for lower electronic states, in the DFT code, 8 runs (416 to 418 atoms): 79 to 99 s each on one H100.", "r²SCAN relaxations of forms, paths and saddles in the DFT code, 4 runs (107 to 108 atoms): 102 to 197 s each on 8 vCPUs (AMD EPYC).", "r²SCAN single point, with a search for lower electronic states, in the DFT code, 3 runs (107 to 108 atoms): 30 to 33 s each on one H200.", "PBEsol single point, with a search for lower electronic states, in the DFT code, 4 runs (107 to 108 atoms): 311 to 346 s each on 8 vCPUs (AMD EPYC).", "RPBE single point, with a search for lower electronic states, in the DFT code, 4 runs (107 to 108 atoms): 335 to 354 s each on 8 vCPUs (AMD EPYC).", "r²SCAN single point, with a search for lower electronic states, in the DFT code (108 atoms): 371 s on 16 vCPUs (AMD EPYC)."]}